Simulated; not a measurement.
{"property": "how strain changes a point defect's energies", "host": "α-Al2O3", "formula": "Al2O3", "defect": "In on a site of Al", "symbol": "In_Al", "method": "Plane-wave PAW DFT, in a supercell of 190 sites with one k-point away from Γ, Gaussian smearing of 0.01 eV and no symmetry, at 0 K and without vibrations, dispersion or spin–orbit coupling. Each charge starts from its own lowest site, structure and spin, which a search of many sites, rebonded shapes and random moves had found in r²SCAN and HSE06, without strain. HSE06 relaxed the atoms to 0.005 eV/Å without strain, and to 0.01 at each strain of the series. DD-r²SCAN, r²SCAN and HSEsol each moved the atoms again, without strain. Each method has its own lattice and elastic constants, and its cutoff's middle is 510 eV in HSE06, 570 eV in DD-r²SCAN, 570 eV in r²SCAN and 570 eV in HSEsol. DD-r²SCAN is a dielectric-dependent global hybrid on r²SCAN, whose 32.2% of exact exchange is the inverse of r²SCAN's optical permittivity. G₀W₀ gives only the slope of the host's gap, on r²SCAN's orbitals and lattice and among 4×4×4 k-points. Each relaxed cell was searched for lower electronic states, with an open shell's net spin held. A strained one starts from the unstrained structure and magnetic order, so another form may come lower under strain. Dipoles come from the stress less the perfect supercell's, averaged over the defect's own symmetry. Charged formation energies have Kumagai and Oba's correction, with r²SCAN's static permittivity and its slope in the strain. Their dipoles take the band edge's own slope, in place of the program's estimated offset.", "known_error": "Against measurements, and as a share of their mean size, HSE06 missed the volumes of 12 dopants in Si, Ge, GaAs and diamond by 20% on average, the pressure shifts of 16 levels in Si, Ge, GaAs and InP by 19%, and the traceless dipoles of 6 defects in Si and diamond by 26%, with every clear sign right. Most of those levels' shifts are largely the band's own. No other host was checked, and so no oxide or nitride.", "definitions": "Strain and stress are positive in tension. The conventional cell's a lies along x and its b in the plane of x and y, and tensors are listed as xx, yy, zz, yz, xz and xy. The elastic dipole is minus the formation energy's slope in the strain, with the atoms' chemical potentials fixed. The relaxation volume is that energy's slope in the pressure, where 1 Å³ is 6.24 meV/GPa. It's the crystal's change of volume at a fixed number of sites. An atom's listed neighbours are only its nearest, and may leave out bonds that are over about a tenth longer. A charged defect's values depend on where its electrons go, and have the Fermi level tied to the valence band's top unless they name the conduction band. Where a strain splits either edge, dipoles and slopes take its mean, while the series takes the highest valence state and the lowest conduction one. Under biaxial strain the crystal is a film on the named plane with a free face, and under uniaxial stress a bar along the named direction with free sides, both by linear elasticity. Planes or directions that are alike in HSE06 are listed apart where another method tells them apart. They may be alike only by chance. Otherwise that method's state has less symmetry, or a slight distortion was averaged away in HSE06, and then which of them is singled out is arbitrary. Slopes are for the printed orientation under each equivalent plane or direction. The series takes at each sign the one that lowers the energy most, as if the defect could turn. Each charge is oriented and turned by itself, so the difference of two charges' printed slopes needn't be a level's. The values hold only for the printed form and its copies under the host's symmetry. Any form on an unlike site or along an unlike bond wasn't strained, though it can lie close in energy and have slopes of the other sign.", "notes": ["By the search it can also take the charge -2, at which it wasn't strained.", "All the methods share a supercell and k-point that needn't have the host's symmetry. Where an unpaired electron has nearly equal orbitals to choose from, that can pick one or turn the dipole.", "r²SCAN has no value for the charge +1, since its spin was shared out differently."], "host_crystal": {"space_group": "R-3c", "a_b_c_Å": {"HSE06": [4.753, 4.753, 12.98], "DD-r²SCAN": [4.719, 4.719, 12.89], "r²SCAN": [4.759, 4.759, 12.996], "HSEsol": [4.73, 4.73, 12.906]}, "volume_per_atom_Å3": {"HSE06": 8.46, "DD-r²SCAN": 8.29, "r²SCAN": 8.5, "HSEsol": 8.34}, "bulk_modulus_GPa": {"HSE06": 258, "DD-r²SCAN": 277, "r²SCAN": 255, "HSEsol": 266}, "elastic_constants_in_HSE06_GPa": {"C11": 500, "C12": 166, "C13": 121, "C14": 21, "C24": -21, "C33": 503, "C44": 150, "C56": 21, "C66": 167}, "band_gap_eV": {"HSE06": 8.17, "DD-r²SCAN": 10.51, "r²SCAN": 7.15, "HSEsol": 8.29}, "gap_under_pressure_meV_per_GPa": {"HSE06": 51.3, "DD-r²SCAN": 50.2, "r²SCAN": 49.6, "HSEsol": 49.6, "G₀W₀": 56.8}, "dipole_to_add_per_unit_charge_for_the_conduction_band_in_HSE06_eV": [17.6, 17.6, 5.3, 0.0, 0.0, 0.0]}, "states": [{"charge": 1, "net_spin_μB": 1, "structure_in_HSE06": {"point_group_within_0.04_Å": "1", "in_words": "One In has 5 O at 1.99 to 2.16 Å, 1 O at 2.36 Å and 2 Al at 2.86 to 2.87 Å, and lies 0.16 Å from a site of Al, which in the perfect crystal has 6 neighbours at a mean 1.91 Å. The largest moments, in μB, are 0.48 on O and 0.32 on O.", "nearest_atoms_Å": ["In 0.00 0.00 0.00", "O -0.83 1.65 0.73", "O -1.00 -1.58 0.70", "O 1.86 -0.16 0.71", "O 0.73 1.28 -1.56", "O -1.48 -0.10 -1.57", "O 0.88 -1.42 -1.68", "Al 0.00 2.78 -0.66", "Al -0.01 -0.01 -2.87", "O 1.49 -2.72 -3.58"]}, "Bader_charges_and_volumes_in_HSE06": "In +1.99 e and 10.4 Å³; the perfect host's Al +2.59 e and 3.1 Å³; the perfect host's O -1.72 e and 12.0 Å³", "elastic_dipole_eV": {"HSE06": [17.8, 16.5, 19.7, -2.0, 2.0, 0.3], "DD-r²SCAN": [17.9, 19.2, 21.3, 0.4, 2.5, -0.7], "HSEsol": [17.7, 16.2, 19.6, -2.1, 2.0, 0.4]}, "relaxation_volume_Å3": {"HSE06": 11.2, "DD-r²SCAN": 11.3, "HSEsol": 10.8}, "relaxation_volume_with_the_Fermi_level_at_the_conduction_band_Å3": {"HSE06": 19.4, "DD-r²SCAN": 19.3, "HSEsol": 18.7}, "slopes_of_the_formation_energy": {"meV_per_%_of_biaxial_strain": {"(0 0 1)": {"HSE06": -247, "DD-r²SCAN": -268, "HSEsol": -241}}, "meV_per_%_of_strain_under_uniaxial_stress": {"[1 0 0]": {"HSE06": -99, "DD-r²SCAN": -86, "HSEsol": -98}, "[0 1 0]": {"HSE06": -81, "DD-r²SCAN": -111, "HSEsol": -77}, "[1 1 0]": {"HSE06": -80, "DD-r²SCAN": -87, "HSEsol": -79}}}}, {"charge": 0, "net_spin_μB": 0, "structure_in_HSE06": {"point_group_within_0.1_Å": "3", "in_words": "One In has 3 O at 2.01 Å, 3 O at 2.17 to 2.18 Å and 4 Al at 2.80 to 2.87 Å, and lies 0.15 Å from a site of Al, which in the perfect crystal has 6 neighbours at a mean 1.91 Å.", "nearest_atoms_Å": ["In 0.00 0.00 0.00", "O -0.83 1.67 0.74", "O 1.86 -0.12 0.74", "O -1.03 -1.56 0.74", "O 0.80 -1.30 -1.55", "O -1.53 -0.04 -1.55", "O 0.72 1.34 -1.55", "Al 0.00 0.00 -2.80", "Al -0.01 2.80 -0.65", "Al 2.43 -1.39 -0.65", "Al -2.42 -1.41 -0.65"]}, "Bader_charges_and_volumes_in_HSE06": "In +2.00 e and 10.2 Å³", "elastic_dipole_eV": {"HSE06": [17.7, 17.7, 13.8, 0.0, 0.0, 0.0], "DD-r²SCAN": [18.7, 18.7, 14.4, 0.0, 0.0, 0.0], "r²SCAN": [17.8, 17.8, 13.8, 0.0, 0.0, 0.0], "HSEsol": [17.7, 17.7, 13.6, 0.0, 0.0, 0.0]}, "relaxation_volume_Å3": {"HSE06": 10.2, "DD-r²SCAN": 9.9, "r²SCAN": 10.3, "HSEsol": 9.8}, "slopes_of_the_formation_energy": {"meV_per_%_of_biaxial_strain": {"(0 0 1)": {"HSE06": -288, "DD-r²SCAN": -304, "r²SCAN": -291, "HSEsol": -286}}, "meV_per_%_of_strain_under_uniaxial_stress": {"[1 0 0], [0 1 0], [1 1 0]": {"HSE06": -101, "DD-r²SCAN": -107, "r²SCAN": -103, "HSEsol": -101}}}}], "levels": [{"transition": "(+1/0)", "above_the_valence_band_eV": {"HSE06": 0.25, "DD-r²SCAN": 1.14, "HSEsol": 0.21}, "growth_of_its_distance_from_the_valence_band_meV_per_GPa": {"HSE06": -7, "DD-r²SCAN": -8, "HSEsol": -6}, "growth_of_its_distance_from_the_conduction_band_meV_per_GPa": {"HSE06": 58, "DD-r²SCAN": 59, "HSEsol": 56}}], "agreement_of_the_methods": "Each of the defect's volumes and slopes has 3 to 4 methods. Of the 11 that aren't close to zero, they agree on every sign, and their range is a median 6% of the largest size. They agree on the order of the charges' volumes.", "series_in_HSE06": {"hydrostatic_pressure": {"volume_change_%": [-1.5, 0.0, 1.5], "pressure_GPa": [3.99, 0.0, -3.74], "band_gap_eV": [8.369, 8.17, 7.973], "charge_+1": {"change_in_formation_energy_meV": [273, 0, -266], "the_same_at_the_conduction_band_meV": [472, 0, -463], "mean_distance_from_In_to_its_5_nearest_O_Å": [2.052, 2.06, 2.068]}, "charge_0": {"change_in_formation_energy_meV": [249, 0, -241], "mean_distance_from_In_to_its_6_nearest_O_Å": [2.084, 2.092, 2.1]}, "(+1/0)_above_the_valence_band_eV": [0.225, 0.25, 0.275]}, "biaxial_strain_on_(0 0 1)": {"strain_%": [-2.0, -1.0, 0.0, 1.0, 2.0], "stress_GPa": [-13.01, -6.29, 0.0, 5.88, 11.37], "volume_change_per_unit_strain": 1.52, "band_gap_eV": [8.594, 8.408, 8.17, 7.843, 7.519], "rise_of_the_valence_top_beyond_its_mean_slope_meV": [222, 88, 0, -2, -6], "charge_+1": {"change_in_formation_energy_meV": [718, 336, 0, -247, -494], "the_same_at_the_conduction_band_meV": [1142, 574, 0, -574, -1144], "mean_distance_from_In_to_its_5_nearest_O_Å": [2.04, 2.05, 2.06, 2.07, 2.08]}, "charge_0": {"change_in_formation_energy_meV": [595, 293, 0, -283, -557], "mean_distance_from_In_to_its_6_nearest_O_Å": [2.071, 2.082, 2.092, 2.103, 2.113]}, "(+1/0)_above_the_valence_band_eV": [0.127, 0.207, 0.25, 0.213, 0.186]}, "uniaxial_stress_along_[1 0 0]_unless_another_is_named": {"strain_%": [-1.0, 0.0, 1.0], "stress_GPa": [-4.3, 0.0, 4.23], "volume_change_per_unit_strain": 0.53, "band_gap_eV": [8.242, 8.17, 8.053], "rise_of_the_valence_top_beyond_its_mean_slope_meV": [40, 0, 0], "charge_+1": {"direction": ["[1 1 0]", null, "[1 0 0]"], "change_in_formation_energy_meV": [120, 0, -103], "the_same_at_the_conduction_band_meV": [192, 0, -220], "mean_distance_from_In_to_its_5_nearest_O_Å": [2.057, 2.06, 2.065]}, "charge_0": {"change_in_formation_energy_meV": [102, 0, -100], "mean_distance_from_In_to_its_6_nearest_O_Å": [2.089, 2.092, 2.096]}, "(+1/0)_above_the_valence_band_eV": [0.231, 0.25, 0.253]}}, "run_times": ["HSE06 relaxation and search for lower states of the perfect supercell, in the DFT code (190 atoms): 35 s on one H200.", "HSE06 relaxation and search for lower states, in the DFT code, 2 runs (190 atoms): 1,628 to 2,920 s each on 8 vCPUs (AMD EPYC 9755).", "HSE06 relaxations and searches for lower states under strain of the perfect supercell, in the DFT code (190 atoms): 43 s on one H100.", "HSE06 relaxations and searches for lower states under strain of the perfect supercell, in the DFT code, 3 runs (190 atoms): 38 to 74 s each on one H200.", "HSE06 relaxations and searches for lower states under strain, in the DFT code, 2 runs (190 atoms): 21,595 to 25,953 s each on 8 vCPUs (Intel Xeon).", "DD-r²SCAN relaxation and search for lower states of the perfect supercell, in the DFT code (190 atoms): 36 s on one H200.", "DD-r²SCAN relaxation and search for lower states, in the DFT code, 2 runs (190 atoms): 36 to 60 s each on one H100.", "r²SCAN relaxation and search for lower states of the perfect supercell, in the DFT code (190 atoms): 118 s on 8 vCPUs (AMD EPYC).", "r²SCAN relaxation and search for lower states, in the DFT code, 2 runs (190 atoms): 144 to 782 s each on 8 vCPUs (AMD EPYC 9755).", "HSEsol relaxation and search for lower states of the perfect supercell, in the DFT code (190 atoms): 35 s on one H200.", "HSEsol relaxation and search for lower states, in the DFT code, 2 runs (190 atoms): 33 to 43 s each on one H100."]}